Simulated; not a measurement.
{"material": "Cmcm BaPdS₂(110) on Fm-3m HfO₂(111)", "family": "junctions of semiconductors and insulators", "design": {"substrate": "HfO2 Fm-3m", "film": "BaPdS2", "fit": 1}, "method": "One abrupt interface between two stoichiometric slabs in vacuum, at 0 K, with the film strained to the substrate. Indices are on the axes of each space group's standard setting. Each crystal was relaxed beforehand in r²SCAN+rVV10 in VASP. The learned potential PET-MAD ranked its faces and endings, and with D3 chose the arrangement, and but for magnetic metals and some other magnets set the film's thinning and inner displacements and each slab's far face, which DFT holds as they are. r²SCAN+rVV10 in our DFT code (PAW, 480 eV, dipole correction) relaxed up to 6 Å on each side of the interface, and the same atoms of each slab alone, for up to three pairs of endings. The values are those of the pair with the highest work of separation less the cost of its two cuts, which is the potential's less what the bare slabs gain in DFT. Band edges are those of the unstrained bulk crystals in HSE06, plus any spin–orbit shift from r²SCAN in VASP, lined up by the atoms' potentials in each slab's middle, and followed to the interface along any field there.", "check_against_measurements": {"summary": "The valence offsets were compared with published measurements on 103 pairs, whatever face was measured, and the conduction offsets on 40, many of them derived from measured gaps. They were 0.91 and 0.93 eV off (root mean square). Half of the valence offsets were within 0.38 eV, but 19 missed by over 1 eV, and the worst by 3.9 eV. Sorted afterwards, those with a face that is said to be made neutral by a partly filled plane, or with a warning of a field, did no better than predicting no change, and those with a gap of over 6 eV were about 1.2 eV off. The work and the dipole are unchecked. About a fifth of the library was added after this comparison: most of its magnets, ordered alloys and semimetals, every crystal of over 24 atoms, and those with Pr, Nd or a noble gas.", "properties": {"valence offset": {"bar": "missed, with a mean error in a change of 0.92 eV, against a bar of 0.35 and 1.76 for predicting no change", "least_change_taken_as_resolved": "0.95 eV"}, "conduction offset": {"bar": "missed, with a mean error in a change of 0.70 eV, against a bar of 0.35 and 1.42 for predicting no change", "least_change_taken_as_resolved": "0.95 eV"}}}, "known_limit": "Our DFT code often warns that a k-mesh, which is shifted off Γ, lacks the crystal's symmetry. For 107 bulk crystals with that warning, the HSE06 gaps were within 0.1 eV of VASP's. Its effect on the slabs is untested.", "warnings": ["Nothing tests how far the two crystals would react in time, or whether this interface could be grown. Other faces, endings or oxygen contents can give very different values."], "substrate": {"formula": "HfO2", "space_group": "Fm-3m", "lattice_lengths_A": [5.038, 5.038, 5.038], "face": "(111)", "cells_in_the_ending": 1, "outer_planes_before_relaxing": "O, Hf at 0.7 Å, O at 1.5 Å, O at 2.9 Å", "on_the_relaxed_bare_face": "each element's outermost atom lies at a depth of 0.0 Å for O and 0.8 Å for Hf", "hse06_gap_eV": 5.43, "r2scan_rvv10_gap_without_spin_orbit_coupling_eV": 4.29, "spin_orbit_coupling_included": true, "bare_ionisation_energy_eV": 7.86, "bare_electron_affinity_eV": 2.43}, "film": {"formula": "BaPdS2", "space_group": "Cmcm", "lattice_lengths_A": [6.777, 10.667, 5.605], "face": "(110)", "cells_in_the_ending": 1, "outer_planes_before_relaxing": "BaS, S at 1.2 Å, Pd₂ at 2.0 Å, S at 2.8 Å", "on_the_relaxed_bare_face": "each element's outermost atom lies at a depth of 0.0 Å for S, 0.2 Å for Ba and 1.9 Å for Pd", "note": "The lattice lengths are the unstrained crystal's, and the bare levels the strained film's.", "hse06_gap_eV": 1.2, "r2scan_rvv10_gap_without_spin_orbit_coupling_eV": 0.33, "spin_orbit_coupling_included": true, "bare_ionisation_energy_eV": 3.93, "bare_electron_affinity_eV": 2.73}, "fit": "2 cells of BaPdS₂(110) on 6 of HfO₂(111), with [1-10] along [1-21], in 65.9 Å² and 190 atoms; the film is strained by −2.4% and −4.7% in the plane and +2.6% along its normal", "values": {"valence_offset_eV": 2.63, "conduction_offset_eV": -1.6, "work_of_separation_J_per_m2": 0.56, "shortest_distance_across_A": 2.63, "interface_dipole_eV": -1.3, "alignment": "straddling (type I), with the lower conduction edge in BaPdS₂ and the higher valence edge in BaPdS₂"}, "standard_errors": {}, "definitions": {"valence_offset_eV": "The film's valence edge less the substrate's.", "conduction_offset_eV": "The film's conduction edge less the substrate's.", "work_of_separation_J_per_m2": "The energy to part the interface into two relaxed slabs, with the film still strained.", "shortest_distance_across_A": "The shortest distance between an atom of the substrate and one of the film.", "interface_dipole_eV": "How far joining raises the film's levels against the substrate's, from where a common vacuum level puts them."}, "search": ["the learned potential PET-MAD, with D3's dispersion, relaxed 32 placings, and has a work of separation of 0.66 J/m² for this one", "HfO₂ ends, before relaxing and in one cell of its face, in O, Hf at 0.7 Å, O at 1.5 Å, O at 2.9 Å", "BaPdS₂ ends, before relaxing and in one cell of its face, in BaS, S at 1.2 Å, Pd₂ at 2.0 Å, S at 2.8 Å"], "other_endings": [], "bonding": "shortest distance across 2.63 Å (Ba–O, the film's atom first); contacts within 1.17 times their covalent radii and 0.7 Å of both atoms' shortest: Ba–O 6.1 per nm² at 2.63–3.27 Å, S–Hf 1.5 per nm² at 2.70 Å", "structure": {"cell_A": [[0.0, 6.17, 0.0], [-10.687, 0.0, 0.0], [0.0, 0.0, 57.6]], "symbols": "O Hf O O Hf O O Hf O O Hf O O Hf O O Hf O O Hf O O Hf O O Hf O O Hf O O Hf O O Hf O O Hf O O Hf O O Hf O O Hf O O Hf O O Hf O O Hf O O Hf O O Hf O O Hf O O Hf O O Hf O O Hf O O Hf O O Hf O O Hf O O Hf O O Hf O O Hf O O Hf O O Hf O O Hf O O Hf O O Hf O O Hf O O Hf O O Hf O O Hf O O Hf O O Hf O Ba S S Pd Pd S S Ba Ba S S Pd Pd S S Ba Ba S S Pd Pd S S Ba Ba S S Pd Pd S S Ba Ba S S Pd Pd S S Ba Ba S S Pd Pd S S Ba Ba S S Pd Pd S S Ba Ba S S Pd Pd S S Ba", "substrate_atoms": 126, "positions_from_the_learned_potential_A": [[-7.12, 2.06, 7.21], [-7.13, 6.16, 8.01], [-5.34, 1.03, 8.75], [-7.12, 6.17, 10.15], [-5.35, 1.03, 10.89], [-7.12, 2.06, 11.62], [-5.34, 1.03, 13.08], [-7.12, 2.06, 13.81], [-7.12, 0.0, 14.54], [-7.12, 2.06, 15.99], [-7.12, 0.0, 16.72], [-5.34, 1.03, 17.45], [-7.12, 0.0, 18.9], [-5.34, 1.03, 19.63], [-7.12, 2.06, 20.36], [-5.34, 1.09, 21.89], [-7.13, 2.08, 22.52], [-7.13, 6.07, 23.27], [-7.11, 1.96, 24.6], [-7.13, 0.1, 25.44], [-5.42, 1.24, 26.43], [-8.9, 5.14, 7.21], [-8.91, 3.08, 8.01], [-7.12, 4.11, 8.75], [-8.91, 3.08, 10.15], [-7.13, 4.11, 10.89], [-8.91, 5.14, 11.62], [-7.12, 4.11, 13.08], [-8.91, 5.14, 13.81], [-8.91, 3.09, 14.54], [-8.91, 5.14, 15.99], [-8.91, 3.09, 16.72], [-7.12, 4.11, 17.45], [-8.91, 3.09, 18.9], [-7.12, 4.11, 19.63], [-8.91, 5.14, 20.36], [-7.12, 4.07, 21.8], [-8.9, 5.15, 22.52], [-8.91, 3.21, 23.37], [-8.89, 5.3, 24.88], [-8.91, 3.1, 25.46], [-7.12, 3.91, 26.23], [-3.56, 2.06, 7.21], [-3.57, 6.16, 8.01], [-1.78, 1.03, 8.75], [-3.56, 6.17, 10.15], [-1.79, 1.03, 10.89], [-3.56, 2.06, 11.62], [-1.78, 1.03, 13.08], [-3.56, 2.06, 13.81], [-3.56, 0.0, 14.54], [-3.56, 2.06, 15.99], [-3.56, 0.0, 16.72], [-1.78, 1.03, 17.45], [-3.56, 0.0, 18.9], [-1.78, 1.03, 19.63], [-3.56, 2.06, 20.36], [-1.78, 1.08, 21.9], [-3.57, 2.09, 22.53], [-3.58, 6.07, 23.28], [-3.58, 1.96, 24.67], [-3.57, 0.02, 25.41], [-1.77, 1.23, 26.39], [-5.34, 5.14, 7.21], [-5.35, 3.08, 8.01], [-3.56, 4.11, 8.75], [-5.34, 3.08, 10.15], [-3.57, 4.11, 10.89], [-5.34, 5.14, 11.62], [-3.56, 4.11, 13.08], [-5.34, 5.14, 13.81], [-5.34, 3.09, 14.54], [-5.34, 5.14, 15.99], [-5.34, 3.09, 16.72], [-3.56, 4.11, 17.45], [-5.34, 3.09, 18.9], [-3.56, 4.11, 19.63], [-5.34, 5.14, 20.36], [-3.55, 4.07, 21.8], [-5.36, 5.15, 22.52], [-5.32, 3.21, 23.36], [-5.36, 5.3, 24.87], [-5.34, 3.1, 25.45], [-3.54, 4.04, 26.18], [-10.69, 2.06, 7.21], [-0.0, 6.16, 8.01], [-8.9, 1.03, 8.75], [-10.69, 6.17, 10.15], [-8.91, 1.03, 10.89], [-0.0, 2.06, 11.62], [-8.91, 1.03, 13.08], [0.0, 2.06, 13.81], [-0.0, 0.0, 14.54], [0.0, 2.06, 15.99], [-0.0, 0.0, 16.72], [-8.91, 1.03, 17.45], [-0.0, 0.0, 18.9], [-8.91, 1.03, 19.63], [0.0, 2.06, 20.36], [-8.91, 1.09, 21.89], [-10.68, 2.09, 22.53], [-10.67, 6.07, 23.28], [-10.66, 1.95, 24.67], [-0.01, 0.02, 25.41], [-8.79, 1.25, 26.44], [-1.78, 5.14, 7.21], [-1.78, 3.08, 8.01], [-10.69, 4.11, 8.75], [-1.78, 3.08, 10.15], [-0.01, 4.11, 10.89], [-1.78, 5.14, 11.62], [-0.0, 4.11, 13.08], [-1.78, 5.14, 13.81], [-1.78, 3.09, 14.54], [-1.78, 5.14, 15.99], [-1.78, 3.09, 16.72], [-0.0, 4.11, 17.45], [-1.78, 3.09, 18.9], [0.0, 4.11, 19.63], [-1.78, 5.14, 20.36], [-0.01, 4.07, 21.8], [-1.78, 5.15, 22.51], [-1.78, 3.18, 23.37], [-1.79, 5.32, 24.82], [-1.78, 3.12, 25.43], [-0.02, 4.04, 26.18], [-9.79, 0.02, 50.22], [-9.79, 3.11, 50.39], [-7.12, 5.05, 49.25], [-8.45, 3.25, 48.46], [-5.79, 3.25, 48.45], [-9.79, 1.51, 47.59], [-7.12, 3.35, 46.47], [-7.12, 0.22, 46.33], [-9.79, 2.87, 44.61], [-9.79, 5.92, 44.5], [-7.12, 1.55, 43.36], [-8.45, 5.95, 42.56], [-5.78, 5.96, 42.55], [-9.79, 4.19, 41.75], [-7.12, 5.99, 40.6], [-7.12, 2.87, 40.5], [-9.79, 5.49, 38.74], [-9.79, 2.37, 38.63], [-7.12, 4.17, 37.49], [-8.45, 2.4, 36.69], [-5.78, 2.41, 36.68], [-9.79, 0.64, 35.88], [-7.12, 2.44, 34.73], [-7.12, 5.49, 34.63], [-9.78, 1.94, 32.84], [-9.8, 4.98, 32.83], [-7.12, 0.72, 31.62], [-8.46, 5.11, 30.85], [-5.78, 5.1, 30.85], [-9.77, 3.32, 29.99], [-7.12, 5.24, 28.97], [-7.12, 2.17, 28.72], [-4.45, 0.02, 50.22], [-4.45, 3.11, 50.39], [-1.78, 5.05, 49.25], [-3.11, 3.25, 48.46], [-0.45, 3.25, 48.45], [-4.45, 1.51, 47.59], [-1.78, 3.35, 46.47], [-1.78, 0.22, 46.33], [-4.45, 2.87, 44.61], [-4.45, 5.92, 44.5], [-1.78, 1.55, 43.36], [-3.11, 5.95, 42.56], [-0.44, 5.96, 42.55], [-4.45, 4.19, 41.75], [-1.78, 5.99, 40.6], [-1.78, 2.87, 40.5], [-4.45, 5.49, 38.74], [-4.45, 2.37, 38.63], [-1.78, 4.17, 37.49], [-3.11, 2.4, 36.69], [-0.44, 2.41, 36.68], [-4.45, 0.64, 35.88], [-1.78, 2.44, 34.73], [-1.78, 5.49, 34.63], [-4.46, 1.94, 32.85], [-4.45, 4.98, 32.83], [-1.78, 0.64, 31.67], [-3.12, 5.05, 30.83], [-0.44, 5.05, 30.83], [-4.47, 3.32, 29.99], [-1.78, 5.14, 28.93], [-1.78, 2.07, 28.97]], "relaxed_positions_A": [[-7.12, 2.06, 7.21], [-7.13, 6.16, 8.01], [-5.34, 1.03, 8.75], [-7.12, 6.17, 10.15], [-5.35, 1.03, 10.89], [-7.12, 2.06, 11.62], [-5.34, 1.03, 13.08], [-7.12, 2.06, 13.81], [-7.12, 0.0, 14.54], [-7.12, 2.06, 15.99], [-7.12, 0.0, 16.72], [-5.34, 1.03, 17.45], [-7.12, 0.0, 18.9], [-5.34, 1.03, 19.63], [-7.12, 2.06, 20.36], [-5.26, 1.15, 21.87], [-7.13, 2.03, 22.57], [-7.11, 6.13, 22.84], [-7.15, 1.77, 24.67], [-7.06, 0.03, 25.95], [-5.38, 1.3, 26.5], [-8.9, 5.14, 7.21], [-8.91, 3.08, 8.01], [-7.12, 4.11, 8.75], [-8.91, 3.08, 10.15], [-7.13, 4.11, 10.89], [-8.91, 5.14, 11.62], [-7.12, 4.11, 13.08], [-8.91, 5.14, 13.81], [-8.91, 3.09, 14.54], [-8.91, 5.14, 15.99], [-8.91, 3.09, 16.72], [-7.12, 4.11, 17.45], [-8.91, 3.09, 18.9], [-7.12, 4.11, 19.63], [-8.91, 5.14, 20.36], [-7.15, 3.99, 21.76], [-8.84, 5.15, 22.52], [-8.91, 3.19, 23.39], [-8.68, 5.35, 24.8], [-8.9, 3.02, 25.44], [-7.14, 3.84, 26.23], [-3.56, 2.06, 7.21], [-3.57, 6.16, 8.01], [-1.78, 1.03, 8.75], [-3.56, 6.17, 10.15], [-1.79, 1.03, 10.89], [-3.56, 2.06, 11.62], [-1.78, 1.03, 13.08], [-3.56, 2.06, 13.81], [-3.56, 0.0, 14.54], [-3.56, 2.06, 15.99], [-3.56, 0.0, 16.72], [-1.78, 1.03, 17.45], [-3.56, 0.0, 18.9], [-1.78, 1.03, 19.63], [-3.56, 2.06, 20.36], [-1.78, 1.1, 21.93], [-3.57, 2.13, 22.53], [-3.58, 6.01, 23.33], [-3.66, 1.98, 24.59], [-3.56, 0.1, 25.46], [-2.08, 1.44, 26.46], [-5.34, 5.14, 7.21], [-5.35, 3.08, 8.01], [-3.56, 4.11, 8.75], [-5.34, 3.08, 10.15], [-3.57, 4.11, 10.89], [-5.34, 5.14, 11.62], [-3.56, 4.11, 13.08], [-5.34, 5.14, 13.81], [-5.34, 3.09, 14.54], [-5.34, 5.14, 15.99], [-5.34, 3.09, 16.72], [-3.56, 4.11, 17.45], [-5.34, 3.09, 18.9], [-3.56, 4.11, 19.63], [-5.34, 5.14, 20.36], [-3.55, 4.06, 21.78], [-5.37, 5.18, 22.56], [-5.41, 3.24, 23.38], [-5.51, 5.4, 24.86], [-5.35, 3.1, 25.43], [-3.62, 4.13, 26.06], [-10.69, 2.06, 7.21], [-0.0, 6.16, 8.01], [-8.9, 1.03, 8.75], [-10.69, 6.17, 10.15], [-8.91, 1.03, 10.89], [-0.0, 2.06, 11.62], [-8.91, 1.03, 13.08], [0.0, 2.06, 13.81], [0.0, 0.0, 14.54], [0.0, 2.06, 15.99], [0.0, 0.0, 16.72], [-8.91, 1.03, 17.45], [0.0, 0.0, 18.9], [-8.91, 1.03, 19.63], [0.0, 2.06, 20.36], [-8.98, 1.13, 21.86], [-10.68, 2.11, 22.55], [-10.62, 6.0, 23.29], [-10.73, 1.91, 24.68], [0.21, -0.04, 25.39], [-8.95, 1.19, 26.46], [-1.78, 5.14, 7.21], [-1.78, 3.08, 8.01], [-10.69, 4.11, 8.75], [-1.78, 3.08, 10.15], [-0.01, 4.11, 10.89], [-1.78, 5.14, 11.62], [0.0, 4.11, 13.08], [-1.78, 5.14, 13.81], [-1.78, 3.09, 14.54], [-1.78, 5.14, 15.99], [-1.78, 3.09, 16.72], [0.0, 4.11, 17.45], [-1.78, 3.09, 18.9], [0.0, 4.11, 19.63], [-1.78, 5.14, 20.36], [-0.02, 4.04, 21.78], [-1.77, 5.18, 22.59], [-1.79, 3.26, 23.42], [-1.73, 5.44, 24.91], [-1.81, 3.19, 25.46], [0.07, 4.06, 26.07], [-9.76, 0.2, 50.08], [-9.77, 3.3, 50.25], [-7.09, 5.24, 49.12], [-8.42, 3.44, 48.33], [-5.76, 3.44, 48.32], [-9.76, 1.7, 47.46], [-7.09, 3.54, 46.34], [-7.09, 0.41, 46.2], [-9.76, 3.06, 44.48], [-9.77, 6.11, 44.37], [-7.09, 1.74, 43.23], [-8.42, 6.14, 42.43], [-5.75, 6.15, 42.42], [-9.76, 4.38, 41.62], [-7.09, 6.18, 40.47], [-7.09, 3.06, 40.37], [-9.76, 5.68, 38.61], [-9.77, 2.56, 38.5], [-7.09, 4.36, 37.36], [-8.42, 2.59, 36.56], [-5.75, 2.6, 36.55], [-9.76, 0.83, 35.75], [-7.09, 2.63, 34.6], [-7.09, 5.68, 34.5], [-9.75, 2.16, 32.72], [-9.64, 5.21, 32.58], [-7.09, 0.93, 31.46], [-8.43, 5.4, 30.56], [-5.74, 5.41, 30.57], [-9.73, 3.52, 29.81], [-7.08, 5.64, 28.6], [-7.07, 2.51, 28.78], [-4.42, 0.2, 50.08], [-4.42, 3.3, 50.25], [-1.75, 5.24, 49.12], [-3.08, 3.44, 48.33], [-0.42, 3.44, 48.32], [-4.42, 1.7, 47.46], [-1.75, 3.54, 46.34], [-1.75, 0.41, 46.2], [-4.42, 3.06, 44.48], [-4.42, 6.11, 44.37], [-1.75, 1.74, 43.23], [-3.08, 6.14, 42.43], [-0.41, 6.15, 42.42], [-4.42, 4.38, 41.62], [-1.75, 6.18, 40.47], [-1.75, 3.06, 40.37], [-4.42, 5.68, 38.61], [-4.42, 2.56, 38.5], [-1.75, 4.36, 37.36], [-3.08, 2.59, 36.56], [-0.41, 2.6, 36.55], [-4.42, 0.83, 35.75], [-1.75, 2.63, 34.6], [-1.75, 5.68, 34.5], [-4.43, 2.16, 32.73], [-4.53, 5.21, 32.58], [-1.74, 0.76, 31.63], [-3.08, 5.19, 30.7], [-0.4, 5.18, 30.7], [-4.44, 3.53, 29.82], [-1.74, 5.22, 28.8], [-1.76, 2.14, 28.97]], "largest_force_eV_per_A": 0.064}, "notes_on_the_results": {"warnings": ["In the slab of BaPdS₂, the elements' potentials have shifted from the bulk's by amounts that differ by 0.26 eV, and their mean places its edges."]}, "run_times": ["structure search with the learned potential PET-MAD and D3 (190 atoms): 522 s on 16 vCPUs (AMD EPYC).", "r²SCAN+rVV10 potentials and edges of a bulk crystal in our DFT code, 2 runs (3 to 8 atoms): 7 to 9 s each on 16 vCPUs (Intel Xeon).", "HSE06 band edges of a bulk crystal in our DFT code, 2 runs (3 to 8 atoms): 8 to 12 s each on 16 vCPUs (AMD EPYC, Intel Xeon).", "r²SCAN+rVV10 relaxation of a slab in our DFT code, 3 runs (64 to 190 atoms): 83 to 2,462 s each on 16 vCPUs (AMD EPYC, Intel Xeon).", "r²SCAN+rVV10 single point of a slab in our DFT code, 3 runs (64 to 190 atoms): 53 to 297 s each on 16 vCPUs (AMD EPYC, Intel Xeon)."]}